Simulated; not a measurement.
{"material": "P6₃/mmc InGaO₃(11-20) on F-43m NbFeSb(110)", "family": "junctions of semiconductors and insulators", "design": {"substrate": "NbFeSb", "film": "InGaO3", "fit": 1}, "method": "One abrupt interface between two stoichiometric slabs in vacuum, at 0 K, with the film strained to the substrate. Indices are on the axes of each space group's standard setting. Each crystal was relaxed beforehand in r²SCAN+rVV10 in VASP. The learned potential PET-MAD ranked its faces and endings, and with D3 chose the arrangement, and but for magnetic metals and some other magnets set the film's thinning and inner displacements and each slab's far face, which DFT holds as they are. r²SCAN+rVV10 in our DFT code (PAW, 480 eV, dipole correction) relaxed up to 6 Å on each side of the interface, and the same atoms of each slab alone, for up to three pairs of endings. The values are those of the pair with the highest work of separation less the cost of its two cuts, which is the potential's less what the bare slabs gain in DFT. Band edges are those of the unstrained bulk crystals in HSE06, plus any spin–orbit shift from r²SCAN in VASP, lined up by the atoms' potentials in each slab's middle, and followed to the interface along any field there.", "check_against_measurements": {"summary": "The valence offsets were compared with published measurements on 103 pairs, whatever face was measured, and the conduction offsets on 40, many of them derived from measured gaps. They were 0.91 and 0.93 eV off (root mean square). Half of the valence offsets were within 0.38 eV, but 19 missed by over 1 eV, and the worst by 3.9 eV. Sorted afterwards, those with a face that is said to be made neutral by a partly filled plane, or with a warning of a field, did no better than predicting no change, and those with a gap of over 6 eV were about 1.2 eV off. The work and the dipole are unchecked. About a fifth of the library was added after this comparison: most of its magnets, ordered alloys and semimetals, every crystal of over 24 atoms, and those with Pr, Nd or a noble gas.", "properties": {"valence offset": {"bar": "missed, with a mean error in a change of 0.92 eV, against a bar of 0.35 and 1.76 for predicting no change", "least_change_taken_as_resolved": "0.95 eV"}, "conduction offset": {"bar": "missed, with a mean error in a change of 0.70 eV, against a bar of 0.35 and 1.42 for predicting no change", "least_change_taken_as_resolved": "0.95 eV"}}}, "known_limit": "Our DFT code often warns that a k-mesh, which is shifted off Γ, lacks the crystal's symmetry. For 107 bulk crystals with that warning, the HSE06 gaps were within 0.1 eV of VASP's. Its effect on the slabs is untested.", "warnings": ["Nothing tests how far the two crystals would react in time, or whether this interface could be grown. Other faces, endings or oxygen contents can give very different values."], "caution": "Some of these results are doubtful; see the notes after them.", "substrate": {"formula": "NbFeSb", "space_group": "F-43m", "lattice_lengths_A": [5.91, 5.91, 5.91], "face": "(110)", "cells_in_the_ending": 1, "outer_planes_before_relaxing": "NbFeSb, NbFeSb at 2.1 Å", "on_the_relaxed_bare_face": "each element's outermost atom lies at a depth of 0.0 Å for Sb, 0.3 Å for Nb and 0.3 Å for Fe", "hse06_gap_eV": 1.26, "r2scan_rvv10_gap_without_spin_orbit_coupling_eV": 0.75, "spin_orbit_coupling_included": true, "bare_ionisation_energy_eV": 4.69, "bare_electron_affinity_eV": 3.44}, "film": {"formula": "InGaO3", "space_group": "P6_3/mmc", "lattice_lengths_A": [3.322, 3.322, 12.027], "face": "(11-20)", "cells_in_the_ending": 1, "outer_planes_before_relaxing": "In₂Ga₂O₆, In₂Ga₂O₆ at 1.7 Å", "on_the_relaxed_bare_face": "each element's outermost atom lies at a depth of 0.0 Å for O, 0.2 Å for In and 0.2 Å for Ga", "note": "The lattice lengths are the unstrained crystal's, and the bare levels the strained film's.", "hse06_gap_eV": 3.3, "r2scan_rvv10_gap_without_spin_orbit_coupling_eV": 2.19, "spin_orbit_coupling_included": true, "bare_ionisation_energy_eV": 7.29, "bare_electron_affinity_eV": 3.99}, "fit": "1 cell of InGaO₃(11-20) on 3 of NbFeSb(110), with [1-100] along [001], in 74.1 Å² and 209 atoms; the film is strained by +4.2% and +2.7% in the plane and −2.7% along its normal", "values": {"valence_offset_eV": -2.67, "conduction_offset_eV": -0.63, "work_of_separation_J_per_m2": 2.31, "shortest_distance_across_A": 1.97, "interface_dipole_eV": -0.08, "alignment": "staggered (type II), with the lower conduction edge in InGaO₃ and the higher valence edge in NbFeSb"}, "standard_errors": {"valence_offset_eV": 0.2, "conduction_offset_eV": 0.2, "interface_dipole_eV": 0.2}, "definitions": {"valence_offset_eV": "The film's valence edge less the substrate's.", "conduction_offset_eV": "The film's conduction edge less the substrate's.", "work_of_separation_J_per_m2": "The energy to part the interface into two relaxed slabs, with the film still strained.", "shortest_distance_across_A": "The shortest distance between an atom of the substrate and one of the film.", "interface_dipole_eV": "How far joining raises the film's levels against the substrate's, from where a common vacuum level puts them.", "standard_errors": "Rough allowances for tied endings, a field in a slab, charge in r²SCAN's bands or a semimetal's gap on the k-mesh. They aren't statistical, and leave out the method's own error."}, "search": ["the learned potential PET-MAD, with D3's dispersion, relaxed 32 placings, and has a work of separation of 2.36 J/m² for this one", "NbFeSb ends, before relaxing and in one cell of its face, in NbFeSb, NbFeSb at 2.1 Å", "InGaO₃ ends, before relaxing and in one cell of its face, in In₂Ga₂O₆, In₂Ga₂O₆ at 1.7 Å"], "other_endings": [], "bonding": "shortest distance across 1.97 Å (O–Nb, the film's atom first); contacts within 1.17 times their covalent radii and 0.7 Å of both atoms' shortest: O–Nb 4.0 per nm² at 1.97 Å, O–Fe 1.3 per nm² at 2.13 Å, In–Fe 2.7 per nm² at 2.53 Å, Ga–Sb 1.3 per nm² at 2.72 Å, In–Sb 2.7 per nm² at 3.13 Å", "structure": {"cell_A": [[0.0, 5.91, 0.0], [-12.538, 0.0, 0.0], [0.0, 0.0, 53.76]], "symbols": "Nb Fe Sb Nb Fe Sb Nb Fe Sb Nb Fe Sb Nb Fe Sb Nb Fe Sb Nb Fe Sb Nb Fe Sb Nb Fe Sb Nb Fe Sb Nb Fe Sb Nb Fe Sb Nb Fe Sb Nb Fe Sb Nb Fe Sb Nb Fe Sb Nb Fe Sb Nb Fe Sb Nb Fe Sb Nb Fe Sb Nb Fe Sb Nb Fe Sb Nb Fe Sb Nb Fe Sb Nb Fe Sb Nb Fe Sb Nb Fe Sb Nb Fe Sb Nb Fe Sb Nb Fe Sb Nb Fe Sb Nb Fe Sb Nb Fe Sb In In Ga Ga O O O O O O In In Ga Ga O O O O O O In In Ga Ga O O O O O O In In Ga Ga O O O O O O In In Ga Ga O O O O O O In In Ga Ga O O O O O O In In Ga Ga O O O O O O In In Ga Ga O O O O O O In In Ga Ga O O O O O O In In Ga Ga O O O O O O In In Ga Ga O O O O O O", "substrate_atoms": 99, "positions_from_the_learned_potential_A": [[-8.36, 0.05, 7.38], [-6.27, 1.48, 7.44], [-8.36, 3.04, 7.09], [-6.27, 2.96, 9.29], [-8.36, 4.49, 9.35], [-6.27, 0.0, 9.42], [-8.36, 0.02, 11.48], [-6.27, 1.49, 11.49], [-8.36, 2.97, 11.42], [-6.27, 2.96, 13.54], [-8.36, 4.43, 13.54], [-6.27, 5.91, 13.54], [-8.36, 0.0, 15.63], [-6.27, 1.48, 15.63], [-8.36, 2.96, 15.63], [-6.27, 2.96, 17.72], [-8.36, 4.43, 17.72], [-6.27, 0.0, 17.72], [-8.36, 0.0, 19.81], [-6.27, 1.48, 19.81], [-8.36, 2.96, 19.81], [-6.27, 2.96, 21.9], [-8.36, 4.43, 21.9], [-6.27, 0.0, 21.9], [-8.37, 0.02, 24.02], [-6.28, 1.48, 23.97], [-8.37, 2.97, 23.99], [-6.28, 2.97, 26.06], [-8.39, 4.46, 26.04], [-6.27, 5.9, 26.1], [-8.35, 0.08, 28.39], [-6.29, 1.52, 28.03], [-8.4, 3.04, 28.12], [-4.18, 0.05, 7.38], [-2.09, 1.48, 7.44], [-4.18, 3.04, 7.09], [-2.09, 2.96, 9.29], [-4.18, 4.49, 9.35], [-2.09, 0.0, 9.42], [-4.18, 0.02, 11.48], [-2.09, 1.49, 11.49], [-4.18, 2.97, 11.42], [-2.09, 2.96, 13.54], [-4.18, 4.43, 13.54], [-2.09, 5.91, 13.54], [-4.18, 0.0, 15.63], [-2.09, 1.48, 15.63], [-4.18, 2.96, 15.63], [-2.09, 2.96, 17.72], [-4.18, 4.43, 17.72], [-2.09, 0.0, 17.72], [-4.18, 0.0, 19.81], [-2.09, 1.48, 19.81], [-4.18, 2.96, 19.81], [-2.09, 2.96, 21.9], [-4.18, 4.43, 21.9], [-2.09, 0.0, 21.9], [-4.18, 0.02, 24.0], [-2.08, 1.48, 23.97], [-4.18, 2.96, 23.99], [-2.08, 2.97, 26.06], [-4.18, 4.47, 26.02], [-2.09, 5.9, 26.11], [-4.18, 0.32, 28.35], [-2.07, 1.53, 28.03], [-4.18, 3.14, 28.15], [-0.0, 0.05, 7.38], [-10.45, 1.48, 7.44], [-0.0, 3.04, 7.09], [-10.45, 2.96, 9.29], [-12.54, 4.49, 9.35], [-10.45, 0.0, 9.42], [-12.54, 0.02, 11.48], [-10.45, 1.49, 11.49], [-0.0, 2.97, 11.42], [-10.45, 2.96, 13.54], [0.0, 4.43, 13.54], [-10.45, 5.91, 13.54], [-12.54, 0.0, 15.63], [-10.45, 1.48, 15.63], [0.0, 2.96, 15.63], [-10.45, 2.96, 17.72], [-12.54, 4.43, 17.72], [-10.45, 0.0, 17.72], [0.0, 0.0, 19.81], [-10.45, 1.48, 19.81], [-12.54, 2.96, 19.81], [-10.45, 2.96, 21.9], [0.0, 4.43, 21.9], [-10.45, 0.0, 21.9], [-12.53, 0.02, 24.02], [-10.45, 1.49, 24.01], [-12.53, 2.97, 23.99], [-10.45, 2.97, 26.08], [-12.5, 4.46, 26.04], [-10.45, 0.03, 26.18], [-0.01, 0.08, 28.39], [-10.45, 1.42, 28.37], [-12.5, 3.04, 28.11], [-0.72, 1.72, 46.48], [-6.98, 1.72, 46.48], [-10.4, 0.13, 46.41], [-4.13, 3.31, 46.42], [-10.75, 1.93, 46.61], [-4.48, 1.51, 46.61], [-12.35, 5.74, 46.67], [-2.18, 3.33, 46.61], [-6.08, 3.61, 46.67], [-8.45, 0.11, 46.6], [-1.09, 4.67, 45.14], [-7.35, 4.68, 45.14], [-10.41, 2.83, 45.04], [-4.13, 0.61, 45.04], [-10.36, 4.74, 45.02], [-4.1, 4.61, 45.03], [-12.48, 2.87, 44.88], [-2.1, 0.67, 45.09], [-6.21, 0.57, 44.88], [-8.37, 2.76, 45.09], [-1.09, 1.73, 43.38], [-7.36, 1.71, 43.39], [-10.46, 5.69, 43.38], [-4.19, 3.66, 43.38], [-10.41, 1.72, 43.45], [-4.13, 1.72, 43.45], [-12.48, 5.72, 43.43], [-2.16, 3.67, 43.39], [-6.21, 3.64, 43.43], [-8.43, 5.67, 43.39], [-1.05, 4.68, 41.81], [-7.32, 4.68, 41.81], [-10.45, 2.69, 41.81], [-4.18, 0.76, 41.81], [-10.45, 4.62, 41.8], [-4.18, 4.73, 41.81], [-12.48, 2.74, 41.81], [-2.15, 0.71, 41.81], [-6.21, 0.74, 41.81], [-8.42, 2.7, 41.81], [-1.05, 1.72, 40.19], [-7.32, 1.72, 40.19], [-10.45, 5.64, 40.19], [-4.18, 3.71, 40.19], [-10.45, 1.66, 40.19], [-4.18, 1.78, 40.19], [-12.48, 5.69, 40.19], [-2.15, 3.66, 40.19], [-6.21, 3.7, 40.19], [-8.42, 5.66, 40.19], [-1.05, 4.68, 38.57], [-7.32, 4.68, 38.57], [-10.45, 2.69, 38.57], [-4.18, 0.76, 38.58], [-10.45, 4.62, 38.57], [-4.18, 4.73, 38.58], [-12.48, 2.74, 38.58], [-2.15, 0.71, 38.57], [-6.21, 0.74, 38.58], [-8.42, 2.7, 38.58], [-1.05, 1.72, 36.96], [-7.32, 1.72, 36.96], [-10.45, 5.64, 36.96], [-4.18, 3.71, 36.96], [-10.45, 1.66, 36.96], [-4.18, 1.78, 36.96], [-12.48, 5.69, 36.96], [-2.15, 3.66, 36.96], [-6.21, 3.7, 36.96], [-8.42, 5.66, 36.96], [-1.05, 4.68, 35.34], [-7.32, 4.68, 35.34], [-10.45, 2.69, 35.34], [-4.18, 0.76, 35.35], [-10.45, 4.62, 35.34], [-4.18, 4.73, 35.35], [-12.48, 2.74, 35.34], [-2.15, 0.71, 35.34], [-6.21, 0.74, 35.34], [-8.42, 2.7, 35.34], [-1.0, 1.74, 33.73], [-7.36, 1.74, 33.72], [-10.45, 5.65, 33.72], [-4.18, 3.65, 33.86], [-10.45, 1.7, 33.64], [-4.18, 1.78, 33.75], [-12.47, 5.69, 33.65], [-2.1, 3.64, 33.77], [-6.26, 3.64, 33.77], [-8.43, 5.68, 33.65], [-1.07, 4.66, 32.11], [-7.29, 4.66, 32.11], [-10.45, 2.68, 31.98], [-4.18, 0.7, 32.23], [-10.45, 4.62, 32.08], [-4.18, 4.81, 32.49], [-0.0, 2.71, 31.96], [-2.18, 0.74, 32.13], [-6.18, 0.74, 32.13], [-8.36, 2.71, 31.96], [-1.46, 1.85, 30.47], [-6.89, 1.85, 30.47], [-10.45, 5.71, 30.55], [-4.18, 4.24, 30.7], [-10.45, 1.63, 30.41], [-4.18, 0.21, 30.29], [-12.4, 5.5, 30.29], [-2.42, 3.71, 30.79], [-5.94, 3.71, 30.8], [-8.5, 5.5, 30.29]], "relaxed_positions_A": [[-8.36, 0.05, 7.38], [-6.27, 1.48, 7.44], [-8.36, 3.04, 7.09], [-6.27, 2.96, 9.29], [-8.36, 4.49, 9.35], [-6.27, 0.0, 9.42], [-8.36, 0.02, 11.48], [-6.27, 1.49, 11.49], [-8.36, 2.97, 11.42], [-6.27, 2.96, 13.54], [-8.36, 4.43, 13.54], [-6.27, 5.91, 13.54], [-8.36, 0.0, 15.63], [-6.27, 1.48, 15.63], [-8.36, 2.96, 15.63], [-6.27, 2.96, 17.72], [-8.36, 4.43, 17.72], [-6.27, 0.0, 17.72], [-8.36, 0.0, 19.81], [-6.27, 1.48, 19.81], [-8.36, 2.96, 19.81], [-6.27, 2.96, 21.9], [-8.36, 4.43, 21.9], [-6.27, 0.0, 21.9], [-8.36, 0.03, 24.01], [-6.28, 1.48, 23.98], [-8.35, 2.99, 23.99], [-6.24, 2.99, 26.04], [-8.39, 4.48, 26.13], [-6.24, 5.91, 26.09], [-8.33, 0.04, 28.31], [-6.31, 1.51, 28.04], [-8.38, 2.88, 28.02], [-4.18, 0.05, 7.38], [-2.09, 1.48, 7.44], [-4.18, 3.04, 7.09], [-2.09, 2.96, 9.29], [-4.18, 4.49, 9.35], [-2.09, 0.0, 9.42], [-4.18, 0.02, 11.48], [-2.09, 1.49, 11.49], [-4.18, 2.97, 11.42], [-2.09, 2.96, 13.54], [-4.18, 4.43, 13.54], [-2.09, 5.91, 13.54], [-4.18, 0.0, 15.63], [-2.09, 1.48, 15.63], [-4.18, 2.96, 15.63], [-2.09, 2.96, 17.72], [-4.18, 4.43, 17.72], [-2.09, 0.0, 17.72], [-4.18, 0.0, 19.81], [-2.09, 1.48, 19.81], [-4.18, 2.96, 19.81], [-2.09, 2.96, 21.9], [-4.18, 4.43, 21.9], [-2.09, 0.0, 21.9], [-4.18, -0.0, 23.99], [-2.07, 1.48, 23.98], [-4.18, 2.95, 23.96], [-2.12, 2.99, 26.04], [-4.18, 4.45, 26.02], [-2.12, 5.91, 26.09], [-4.18, 0.24, 28.36], [-2.05, 1.51, 28.04], [-4.18, 3.09, 28.14], [-0.0, 0.05, 7.38], [-10.45, 1.48, 7.44], [-0.0, 3.04, 7.09], [-10.45, 2.96, 9.29], [-12.54, 4.49, 9.35], [-10.45, 0.0, 9.42], [-12.54, 0.02, 11.48], [-10.45, 1.49, 11.49], [-0.0, 2.97, 11.42], [-10.45, 2.96, 13.54], [0.0, 4.43, 13.54], [-10.45, 5.91, 13.54], [-12.54, 0.0, 15.63], [-10.45, 1.48, 15.63], [0.0, 2.96, 15.63], [-10.45, 2.96, 17.72], [-12.54, 4.43, 17.72], [-10.45, 0.0, 17.72], [0.0, 0.0, 19.81], [-10.45, 1.48, 19.81], [-12.54, 2.96, 19.81], [-10.45, 2.96, 21.9], [0.0, 4.43, 21.9], [-10.45, 0.0, 21.9], [-12.54, 0.03, 24.01], [-10.45, 1.51, 24.03], [-12.54, 2.99, 23.99], [-10.45, 3.03, 26.06], [-12.51, 4.48, 26.13], [-10.45, 0.07, 26.17], [-0.03, 0.04, 28.31], [-10.45, 1.47, 28.35], [-12.52, 2.88, 28.02], [-0.72, 1.55, 46.49], [-6.98, 1.55, 46.49], [-10.4, -0.04, 46.42], [-4.13, 3.14, 46.43], [-10.75, 1.76, 46.62], [-4.48, 1.35, 46.62], [-12.35, 5.58, 46.68], [-2.18, 3.17, 46.62], [-6.07, 3.44, 46.68], [-8.45, -0.06, 46.61], [-1.08, 4.5, 45.15], [-7.35, 4.51, 45.15], [-10.4, 2.66, 45.05], [-4.13, 0.44, 45.05], [-10.36, 4.57, 45.03], [-4.09, 4.45, 45.04], [-12.48, 2.7, 44.89], [-2.1, 0.51, 45.1], [-6.21, 0.4, 44.89], [-8.37, 2.6, 45.1], [-1.09, 1.57, 43.39], [-7.35, 1.54, 43.4], [-10.46, 5.52, 43.39], [-4.19, 3.49, 43.39], [-10.41, 1.56, 43.46], [-4.13, 1.55, 43.46], [-12.48, 5.55, 43.44], [-2.16, 3.51, 43.4], [-6.21, 3.47, 43.44], [-8.43, 5.51, 43.4], [-1.05, 4.51, 41.82], [-7.31, 4.51, 41.82], [-10.45, 2.52, 41.82], [-4.18, 0.59, 41.82], [-10.45, 4.45, 41.82], [-4.18, 4.57, 41.82], [-12.48, 2.57, 41.82], [-2.15, 0.54, 41.82], [-6.21, 0.58, 41.82], [-8.42, 2.53, 41.82], [-1.05, 1.56, 40.2], [-7.31, 1.55, 40.2], [-10.45, 5.47, 40.2], [-4.18, 3.55, 40.2], [-10.45, 1.5, 40.2], [-4.18, 1.61, 40.2], [-12.48, 5.52, 40.2], [-2.15, 3.5, 40.2], [-6.21, 3.53, 40.2], [-8.42, 5.49, 40.2], [-1.05, 4.51, 38.58], [-7.31, 4.51, 38.59], [-10.45, 2.52, 38.58], [-4.18, 0.59, 38.59], [-10.45, 4.45, 38.58], [-4.18, 4.57, 38.59], [-12.48, 2.57, 38.59], [-2.15, 0.54, 38.58], [-6.21, 0.58, 38.59], [-8.42, 2.53, 38.59], [-1.05, 1.56, 36.97], [-7.31, 1.55, 36.97], [-10.45, 5.47, 36.97], [-4.18, 3.55, 36.97], [-10.45, 1.5, 36.97], [-4.18, 1.61, 36.97], [-12.48, 5.52, 36.97], [-2.15, 3.5, 36.97], [-6.21, 3.53, 36.97], [-8.42, 5.49, 36.97], [-1.05, 4.51, 35.35], [-7.31, 4.51, 35.35], [-10.45, 2.52, 35.35], [-4.18, 0.59, 35.36], [-10.45, 4.45, 35.35], [-4.18, 4.57, 35.36], [-12.48, 2.57, 35.35], [-2.15, 0.54, 35.35], [-6.21, 0.58, 35.35], [-8.42, 2.53, 35.35], [-1.0, 1.57, 33.73], [-7.36, 1.57, 33.73], [-10.45, 5.48, 33.72], [-4.18, 3.49, 33.85], [-10.45, 1.52, 33.69], [-4.18, 1.62, 33.76], [-12.47, 5.51, 33.66], [-2.1, 3.47, 33.8], [-6.26, 3.47, 33.81], [-8.43, 5.51, 33.67], [-1.08, 4.49, 32.12], [-7.28, 4.49, 32.12], [-10.45, 2.49, 32.0], [-4.18, 0.53, 32.23], [-10.45, 4.44, 32.1], [-4.18, 4.66, 32.49], [0.01, 2.55, 32.0], [-2.16, 0.57, 32.16], [-6.2, 0.57, 32.16], [-8.37, 2.54, 31.99], [-1.47, 1.69, 30.49], [-6.89, 1.68, 30.49], [-10.45, 5.48, 30.53], [-4.18, 4.1, 30.66], [-10.45, 1.4, 30.48], [-4.18, 0.09, 30.32], [-12.29, 5.14, 30.09], [-2.42, 3.53, 30.85], [-5.94, 3.53, 30.85], [-8.61, 5.14, 30.09]], "largest_force_eV_per_A": 0.065}, "notes_on_the_results": {"warnings": ["Alone, the slab of NbFeSb has states deep in its gap, as a face that isn't fully reconstructed does. Its bare levels, the dipole and the work may therefore be far from a real surface's, and so may the line-up where the crystals hardly bond.", "The slab of InGaO₃ carries a field, by which its levels are put 0.17 eV lower at the interface than in its middle. The values are less sure for that.", "In r²SCAN's narrower gaps the two crystals' bands overlap, so charge that passes between them may make the offsets too small.", "The joined cell has rearranged, moving an atom of O in InGaO₃ by 1.5 Å, and another search could end elsewhere."]}, "run_times": ["structure search with the learned potential PET-MAD and D3 (209 atoms): 413 s on 16 vCPUs (AMD EPYC).", "r²SCAN+rVV10 potentials and edges of a bulk crystal in our DFT code, 2 runs (3 to 10 atoms): 3 to 6 s each on 16 vCPUs (AMD EPYC).", "HSE06 band edges of a bulk crystal in our DFT code, 2 runs (3 to 10 atoms): 8 to 11 s each on 16 vCPUs (AMD EPYC).", "r²SCAN+rVV10 relaxation of a slab in our DFT code, 4 runs (99 to 209 atoms): 138 to 3,903 s each on 16 vCPUs (Intel Xeon).", "r²SCAN+rVV10 single point of a slab in our DFT code, 3 runs (99 to 209 atoms): 107 to 820 s each on 16 vCPUs (Intel Xeon)."]}